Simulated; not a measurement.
{"formula": "CaHgP2O7", "space_group": "P-1", "property": "orbital make-up of the electronic states", "method": {"name": "r²SCAN, with Löwdin's projections of the states", "program": "our DFT code", "known_error": "In our tests on 61 crystals, our DFT code and VASP agreed within 0.05 eV on a centre and 1 point on a share nine times in ten, but another choice of orbitals often changes a share by 10 to 60% of itself, and typically moves a centre by 0.1 eV, or by 0.3 for an early metal's d and 0.7 for a metal's p."}, "notes": ["Our DFT code projects the states on free atoms' orbitals, made orthogonal by Löwdin's method, and our own script averages over energy, so counts and shares are approximate.", "A shell's centre is the mean energy of the middle 80% of its filled states, over all its element's atoms, and its marks are the means around their 10% and 90% points. Its count includes its share of the bonds, so a formally empty shell has one too.", "What a shell has below the lowest energy that is counted, as in the 2s bands of N, O and F, is left out, so its count can be short.", "Energies are from the valence-band top, and states are counted down to −12 eV, or −17 for Hg 5d. A shell may have gaps between its marks, so its centre is a mean and needn't be a level. Weight in a distant band can pull a mark far out, and the centre too.", "The shares of the highest filled and the lowest empty state are means over any states that are degenerate with them. Those within 0.3 eV can differ, since a flatter band nearby can outweigh that state.", "The empty d shell of Ca is projected on for the shares, and not for the counts.", "The d shell of Ca is wide enough to take in part of the neighbours' states, so its weight in the filled states can be too high.", "These states are calculated without spin–orbit coupling, which would split Hg 5d.", "The remaining notes are on the crystal's structure and ground state.", "The gap in r²SCAN is typically 20 to 30% too narrow, by our tests."], "caution": "Some of these results are doubtful; see the notes after them.", "structure": {"cell": {"a": 6.567, "b": 6.655, "c": 6.782, "alpha": 85.32, "beta": 88.08, "gamma": 66.48}, "sites": [["Ca", "2i", 0.206, 0.2547, 0.3874], ["Hg", "2i", 0.2382, 0.8871, 0.859], ["P", "2i", 0.2857, 0.7572, 0.3623], ["P", "2i", 0.302, 0.3688, 0.8721], ["O", "2i", 0.1245, 0.6018, 0.8684], ["O", "2i", 0.1501, 0.955, 0.2191], ["O", "2i", 0.1626, 0.6192, 0.4414], ["O", "2i", 0.244, 0.2199, 0.7474], ["O", "2i", 0.3811, 0.8483, 0.5187], ["O", "2i", 0.3807, 0.2636, 0.0788], ["O", "2i", 0.4868, 0.5989, 0.2348]], "relaxed_in": "r²SCAN", "starting_structure": "a guess, made by putting other elements into another crystal's structure, and relaxing or resizing it with learned potentials"}, "values": {"filled_shells": {"Hg 5d": {"electrons_per_atom": 9.9, "centre_eV": -4.53, "lower_mark_eV": -6.0, "upper_mark_eV": -2.1}, "P 3p": {"electrons_per_atom": 1.1, "centre_eV": -5.36, "lower_mark_eV": -8.9, "upper_mark_eV": -2.5}, "O 2p": {"electrons_per_atom": 5.1, "centre_eV": -3.04, "lower_mark_eV": -6.7, "upper_mark_eV": -0.7}}, "shares_within_0.3_eV_of_the_valence_band_top_percent": {"O 2p": 84, "Hg 5d": 13, "Ca 3d": 1, "the rest": 2}, "shares_within_0.3_eV_of_the_conduction_band_bottom_percent": {"O 2p": 16, "P 3p": 2, "the rest": 81}, "shares_of_the_highest_filled_state_percent": {"O 2p": 86, "Hg 5d": 11, "Ca 3d": 1, "the rest": 1}, "shares_of_the_lowest_empty_state_percent": {"O 2p": 13, "P 3p": 2, "the rest": 84}}, "ground_state": {"method": "r²SCAN", "program": "our DFT code", "energy_above_hull_meV_per_atom": 0, "magnetic_order": "none"}, "notes_on_the_results": {"notes": ["The rest of the states lies in shells that aren't named, such as most elements' outer s, or in no orbital, as between the atoms. At the conduction-band bottom it is so large that the named shells are a poor description. Most metals' empty p shells aren't projected on, so their neighbours' counts and shares take in part of that weight."]}, "run_times": {"this_property": ["Our DFT code, r²SCAN single point with density of states, 2 runs (22 atoms, 4×4×4 k-mesh, 648-point k-mesh for the density of states): 38 to 39 s each on 16 vCPUs (AMD EPYC).", "Of these, the runs added for the analysis of the shells (methods run: r²SCAN) used 10 vCPU-minutes.", "Of these, the runs added for the analysis of the band edges (methods run: r²SCAN) used 10 vCPU-minutes.", "A calculation may also rest on runs that weren't added for it."]}}